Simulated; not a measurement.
{"formula": "CdP6N12H4", "space_group": "Cmce", "property": "Bader charges", "method": {"name": "r²SCAN, with Bader's analysis of the density", "program": "our DFT code", "known_error": "In our tests on over 100 crystals, our DFT code's and VASP's mean charges of an element differed by 0.01 e in the median, and by about 0.3 e at most, in perchlorates, where our DFT code's match a calculation with all the electrons."}, "notes": ["Sites are numbered by element in the order of the structure's list, and are given only where an element's atoms differ by 0.05 e or more.", "A Bader charge is not an oxidation state: in a salt it's usually smaller, and in an alloy it also counts how the atoms share the space.", "Our own script averages the atoms' charges, and gives any maximum of the density on a bond between two like atoms of a non-metal or metalloid to those atoms.", "The remaining notes are on the crystal's structure and ground state.", "The gap in r²SCAN is typically 20 to 30% too narrow, by our tests."], "values": {"mean_charges_e": {"Cd": 1.34, "P": 3.66, "N": -2.1, "H": 0.46}, "charges_of_unlike_sites_e": {"N1": -2.19, "N2": -2.17, "N3": -1.95, "N4": -2.16}, "mean_basin_volumes_Å3": {"Cd": 14.6, "P": 3.4, "N": 15.3, "H": 2.9}}, "structure": {"cell": {"a": 8.558, "b": 4.89, "c": 21.94}, "sites": [["Cd", "4a", 0, 0, 0], ["P", "8f", 0, 0.0897, 0.2877], ["P", "16g", 0.1643, 0.001, 0.4093], ["N", "8f", 0, 0.0874, 0.7731], ["N", "8f", 0, 0.1139, 0.4338], ["N", "16g", 0.1509, 0.0166, 0.3323], ["N", "16g", 0.1907, 0.1875, 0.0699], ["H", "16g", 0.2435, -0.006, 0.8108]], "relaxed_in": "r²SCAN", "starting_structure": "a guess, made by putting other elements into another crystal's structure, and relaxing or resizing it with learned potentials"}, "ground_state": {"method": "r²SCAN", "program": "our DFT code", "energy_above_hull_meV_per_atom": 0, "magnetic_order": "none"}, "run_times": {"this_property": ["Our DFT code, r²SCAN single point with Bader charges (46 atoms, 96 k-points): 13 s on 16 vCPUs (AMD EPYC)."]}}